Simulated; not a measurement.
{"reaction": "Mo(N(CH3)2)4 + Si(OH)(NH2)3 → Mo(OSi(NH2)3)(N(CH3)2)3 + HN(CH3)2", "site": "Si(OH)(NH2)3 stands for a silanol on nitride. The surface is silicon nitride.", "what": "Exchange. It breaks Mo–N and H–O, and makes Mo–O and H–N.", "about": "In area-selective deposition, unwanted growth often starts at a few sites or flaws of the surface that should stay bare. This is one first reaction at such a site, of a precursor, a fragment of one, an inhibitor, a co-reactant or a by-product. The second reactant is a small molecule that stands for one site of a surface, and its other groups only cap the bonds that would go on into the solid. It's free in the gas, so it lacks the solid's stiffness, crowding and neighbouring sites, and a cap that bends round and binds can set a value or a trend. Each molecule is taken as a monomer, though some dimerise, as many of Al's do. The entropies and rates are those of two free molecules, so they don't give a chance of sticking to a surface. The reaction was listed by rule, so the same pair may react faster in another way, and its molecules may never have been made. A complex may be held by a cap, and needn't be the lowest. Formulas show which atoms were joined at the start, and no multiple bonds.", "method": {"program": "PySCF 2.15.1, in Gaussian basis sets with density fitting. Elements beyond Kr have scalar-relativistic core potentials, and lighter ones no relativity.", "search": "The learned potential OrbMol-v2 searched each molecule's shapes, conformers and spins. It sought the path from random guesses with the bonds half made, and by drawing the free molecules together, and followed each saddle down on both sides. Isomers of one complex are taken to interconvert freely.", "structures": "The lowest few forms of each molecule and the lowest path's saddles were relaxed in ωB97X-D3(BJ), in def2-TZVP with def2-SVP on C and H. So were that path's intermediates, and the reactants' complex and the deepest one where the potential binds them by over 34 kJ/mol, in one whole spin. That functional also gave the harmonic vibrations (by finite differences), the dipoles, the Mayer bond orders and the Hirshfeld charges, whose free atoms are spherical, spin-restricted Hartree–Fock ones.", "energies": "Single points on those structures in def2-TZVPD, with no counterpoise correction. ωB97M-V is the main method, and each molecule has the spin that is lowest in it. Open shells are unrestricted, and so is a singlet saddle, pair's complex or molecule with a partly filled d shell, where ωB97X-D3(BJ) finds that lower. Those states were tested for stability only in that functional, from which the others start. The d⁰ molecules of Cr, Ru and Os were tested too, unless a doubt says otherwise, but are taken as open shells only where all four functionals prefer that by 8 kJ/mol or more, since exact exchange favours it. Other singlet molecules are restricted and untested. r²SCAN has no exact exchange, and usually puts barriers too low. Spin–orbit coupling is left out, but for the levels of free O, OH and halogen atoms, which are from separate first-order PBE0 runs in our DFT code.", "thermal_terms": "Ideal gases at 1 bar, of rigid rotors with unscaled harmonic vibrations, each in one conformer. The entropy of modes under about 100 cm⁻¹ is damped by Grimme's formula. All the methods share these terms.", "rates": "Transition-state theory from the free reactants over each saddle, with Eckart's tunnelling. That is in series with their meeting, as hard spheres 5 Å across, and with the products' parting, by detailed balance with such a meeting (or for a single product, with its falling apart at kT/h). They're forward rates, in the limit of high pressure, with any complex in a steady state. An error of 10 kJ/mol changes one eightfold at 300 °C. The shared entropies' error can be tenfold too, and isn't in the spread."}, "known_errors": ["Against measurements on small molecules, ωB97M-V missed three of our five marks. Its reaction enthalpies are off by 7 kJ/mol on average (8%) in 27 cases with no transition metal, which passed, and by 20 (24%) in 14 with one, which missed. Its 16 rates of abstraction are off threefold on average, which passed. Its 12 other rates are off twentyfold, and their changes between like cases by 106%, which missed. The worst are its only two of transition metals: Ti(NMe2)4 with NH3 is ten million times too slow, for no known reason, and Fe(CO)4 with H2, which changes spin, 20,000 times too fast. Its 20 activation energies are off by 7 kJ/mol (42%), which missed. In that order CCSD(T), which lacks that Ti case, is off by 6%, 16%, elevenfold, eightfold and 21%. Four more cases have no calculated rate. Nearly all the rates are of silanes and germanes, and none is of Mo, W, Ru, Rh or Ir, nor of an exchange between centres, a silylation, an addition to an oxo or a transfer of O.", "DFT refines only the potential's lowest saddle for a stage, unless that fails. ", "No site's model was checked against a measurement on a surface. So a small difference between two sites may be chance."], "molecules": {"Mo(N(CH3)2)4": {"spin": "singlet", "reacting_bonds": ["Mo–N 1.93 Å, order 0.96"], "charges_e": ["Mo +0.64"], "dipole_D": 0.0, "symmetry_number": 4}, "Si(OH)(NH2)3": {"spin": "singlet", "reacting_bonds": ["H–O 0.96 Å, order 0.94"], "dipole_D": 1.44, "symmetry_number": 1}, "Mo(OSi(NH2)3)(N(CH3)2)3": {"spin": "triplet", "other_spins_over_it_kJ_mol": {"singlet": {"ωB97M-V": 7.6, "PW6B95-D3(BJ)": 6.4, "PBE0-D3(BJ)": 14.2, "r²SCAN-D4": 19.6}}, "reacting_bonds": ["Mo–O 1.98 Å, order 0.66"], "charges_e": ["Mo +0.70"], "dipole_D": 3.7, "symmetry_number": 1}, "HN(CH3)2": {"spin": "singlet", "reacting_bonds": ["H–N 1.01 Å, order 0.98"], "dipole_D": 1.07, "symmetry_number": 1}}, "reaction_enthalpy_at_298_K_kJ_mol": {"ωB97M-V": -33.7, "PW6B95-D3(BJ)": -35.3, "PBE0-D3(BJ)": -32.6, "r²SCAN-D4": -38.0, "range": "5.4 kJ/mol, 15% of their mean size", "signs": "agree"}, "of_which_zero_point_kJ_mol": 7.6, "reaction_entropy_at_298_K_J_mol_K": -6.9, "ωB97M-V_reaction_free_energy_at_1_bar_kJ_mol": {"100 °C": -31.2, "200 °C": -30.4, "300 °C": -29.4, "400 °C": -28.4}, "paths": [{"whole_spin": "singlet", "tries": 248, "path": "The lowest found. A lower one may exist.", "stages": [{"saddle_between": "the reactants' complex and the products' complex, by descents on the potential, whose saddle is like this one", "imaginary_mode_cm-1": "824i", "enthalpy_over_the_free_reactants_at_298_K_kJ_mol": {"ωB97M-V": -13.1, "PW6B95-D3(BJ)": -9.6, "PBE0-D3(BJ)": -11.9, "r²SCAN-D4": -16.4, "range": "6.8 kJ/mol, 53% of their mean size", "signs": "agree"}, "of_which_zero_point_kJ_mol": -0.8, "entropy_at_298_K_J_mol_K": -198.8, "parting": ["Mo–N 2.08 Å, order 0.72", "H–O 1.17 Å, order 0.53"], "forming": ["Mo–O 2.40 Å, order 0.29", "H–N 1.31 Å, order 0.38"], "charge_on_the_first_reactants_atoms_e": 0.15, "structure_Å": "Mo 0.00 0.00 0.00; C 0.39 -1.40 -2.54; H 1.41 -1.28 -2.14; H 0.39 -1.01 -3.57; H 0.18 -2.49 -2.60; N -0.58 -0.71 -1.71; C -1.93 -0.93 -2.21; H -2.00 -0.58 -3.26; H -2.20 -2.01 -2.21; H -2.65 -0.39 -1.60; C 2.13 1.36 -1.59; H 3.02 0.89 -2.04; H 2.37 2.42 -1.42; H 1.31 1.30 -2.31; N 1.76 0.69 -0.35; C 2.79 0.81 0.66; H 2.46 0.33 1.60; H 3.04 1.87 0.88; H 3.73 0.32 0.34; C 1.42 -2.30 1.09; H 1.08 -3.32 0.79; H 2.08 -1.93 0.30; H 2.02 -2.41 2.01; N 0.29 -1.40 1.29; C -0.62 -1.93 2.29; H -0.06 -2.21 3.20; H -1.36 -1.17 2.56; H -1.16 -2.83 1.93; C -0.91 2.86 -0.33; H 0.07 3.32 -0.54; H -1.59 3.66 0.01; H -1.30 2.44 -1.27; N -0.80 1.81 0.67; C -0.28 2.29 1.95; H 0.74 2.70 1.85; H -0.25 1.45 2.67; H -0.93 3.07 2.37; N -4.90 0.57 0.56; H -5.88 0.45 0.75; H -4.76 1.00 -0.34; Si -3.76 -0.59 1.13; N -3.81 -2.22 0.60; H -4.65 -2.77 0.74; H -3.34 -2.48 -0.25; N -4.14 -0.70 2.80; H -4.35 0.13 3.34; H -3.77 -1.44 3.37; O -2.31 -0.04 0.65; H -1.84 1.02 0.77"}], "lowest_complexes_found": [{"what": "the products' complex", "enthalpy_over_the_free_reactants_at_298_K_kJ_mol": {"ωB97M-V": -82.0, "PW6B95-D3(BJ)": -80.3, "PBE0-D3(BJ)": -61.0, "r²SCAN-D4": -70.9, "range": "21.0 kJ/mol, 29% of their mean size", "signs": "agree"}, "entropy_at_298_K_J_mol_K": -221.0, "parting": ["Mo–N 2.39 Å, order 0.32", "H–O 2.13 Å, order 0.02"], "forming": ["Mo–O 2.12 Å, order 0.58", "H–N 1.02 Å, order 0.92"], "other_bonds_between_the_two": ["Mo–N 2.37 Å, order 0.35"], "charge_on_the_first_reactants_atoms_e": 0.15, "spin_on_them": -0.02}, {"what": "the reactants' complex", "enthalpy_over_the_free_reactants_at_298_K_kJ_mol": {"ωB97M-V": -33.3, "PW6B95-D3(BJ)": -30.3, "PBE0-D3(BJ)": -36.7, "r²SCAN-D4": -35.6, "range": "6.4 kJ/mol, 19% of their mean size", "signs": "agree"}, "entropy_at_298_K_J_mol_K": -170.1, "parting": ["Mo–N 1.96 Å, order 0.79", "H–O 0.99 Å, order 0.86"], "forming": ["Mo–O 3.77 Å, order 0.02", "H–N 1.84 Å, order 0.07"], "charge_on_the_first_reactants_atoms_e": 0.08}]}, {"whole_spin": "triplet", "tries": 200, "path": "The lowest that one search found. A lower one may exist.", "stages": [{"no_barrier": "On the potential the free reactants can fall together into the products' complex with no barrier. ωB97X-D3(BJ) single points at 19 places on that approach, from +56 to -73 kJ/mol over those molecules in their lowest spins, show none over 4 kJ/mol, though one between two of them wouldn't show, and that functional and basis tend to bind more than ωB97M-V does."}]}], "doubts": ["Some of these results are doubtful; see the notes after them."], "notes_on_the_results": {"doubts": ["In the product the new group has bent back and binds the metal again (Mo–N 2.39 Å, order 0.33), which lowers its enthalpy and entropy. A surface may not allow that, unless it's by a neighbouring group of the site itself.", "A complex mixes spins (⟨S²⟩ is 0.37 in ωB97M-V, for 0), so one determinant describes it poorly, and nothing was projected out.", "The rate is the triplet path's, which the reactants in their lowest spins can reach only by a change of spin. That crossing wasn't calculated, and can make it far slower.", "The path here may go through as narrow a pass, whose entropy its ceiling leaves out, so the real rate may be as low as that."]}, "run_times": ["search over shapes, conformers and spins, with the learned potential OrbMol-v2, 2 runs (37 to 39 atoms): 236 to 634 s each on 16 vCPUs (AMD EPYC).", "ωB97X-D3(BJ) relaxations and vibrations, and single points in four functionals, in PySCF (37 atoms): 9,004 s on 16 vCPUs (AMD EPYC).", "search over shapes, conformers and spins, with the learned potential OrbMol-v2, 2 runs (10 to 12 atoms): 25 s each on 4 vCPUs (AMD EPYC, Intel Xeon).", "ωB97X-D3(BJ) relaxations and vibrations, and single points in four functionals, in PySCF (12 atoms): 212 s on 8 vCPUs (AMD EPYC).", "ωB97X-D3(BJ) relaxations and vibrations, and single points in four functionals, in PySCF (39 atoms): 14,196 s on 32 vCPUs (AMD EPYC).", "ωB97X-D3(BJ) relaxations and vibrations, and single points in four functionals, in PySCF (10 atoms): 95 s on 4 vCPUs (AMD EPYC).", "search for a reaction's path, with the learned potential OrbMol-v2, 2 runs (49 atoms): 4,541 to 6,168 s each on 16 vCPUs (AMD EPYC).", "ωB97X-D3(BJ) saddle search and vibrations, and single points in four functionals, in PySCF, 2 runs (49 atoms): 22,133 to 33,681 s each on 32 vCPUs (AMD EPYC, Intel Xeon).", "ωB97X-D3(BJ) relaxation of a complex, its vibrations, and single points in four functionals, in PySCF, 2 runs (49 atoms): 20,550 to 28,753 s each on 32 vCPUs (AMD EPYC, Intel Xeon).", "search for a reaction's path, with the learned potential OrbMol-v2, 2 runs (49 atoms): 1,596 to 4,574 s each on 32 vCPUs (AMD EPYC, Intel Xeon).", "ωB97X-D3(BJ) single points along a path, in PySCF (49 atoms): 13,077 s on 32 vCPUs (AMD EPYC)."]}